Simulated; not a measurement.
{"formula": "Ag3BiCd2O6", "space_group": "C2/m", "property": "band gap", "method": {"name": "HSE06, without phonons or spin–orbit coupling, but for the values that name the coupling", "program": "dft", "known_error": "In our tests on 80 compounds of Cu or Ag, HSE06 missed the measured gap by 0.35 eV on average, and was usually too narrow."}, "notes": ["HSE06's band edges were sought on its k-mesh, at points where the ground state's bands lie at or near their edges, and where its own levels pointed to a narrower gap. So a place that symmetry doesn't fix is usually taken from those bands, and is only rough.", "The change that spin–orbit coupling makes to the gap is from HSE06 made self-consistent with it.", "Coordinates of k are in the reciprocal axes of the conventional cell.", "The remaining notes are on the crystal's structure and ground state.", "r²SCAN puts Cu's and Ag's filled d levels too high, so such a compound's gap is typically 0.8 to 1.5 eV too narrow, and can close."], "caution": "Some of these results are doubtful; see the notes after them.", "structure": {"cell": {"a": 5.835, "b": 10.142, "c": 6.689, "beta": 107.87}, "sites": [["Ag", "2a", 0, 0, 0], ["Ag", "4g", 0, 0.3494, 0], ["Bi", "2d", 0, 0.5, 0.5], ["Cd", "4h", 0, 0.1669, 0.5], ["O", "4i", 0.1289, 0, 0.3253], ["O", "8j", 0.0924, 0.3453, 0.325]], "relaxed_in": "r²SCAN", "starting_structure": "a guess, made by putting other elements into another crystal's structure, and relaxing or resizing it with learned potentials"}, "values": {"band_gap_eV": 0.75, "gap_type": "indirect", "valence_top_at": "near k = (0.2, 0.2, −0.41)", "conduction_bottom_at": "Γ", "least_direct_gap_eV": 0.82, "least_direct_gap_at": "Γ", "band_gap_with_spin_orbit_eV": 0.76, "least_direct_gap_with_spin_orbit_eV": 0.83}, "ground_state": {"method": "r²SCAN", "program": "dft", "energy_above_hull_meV_per_atom": 0, "band_gap_eV": 0.0, "band_gap_with_spin_orbit_eV": 0.0, "magnetic_order": "none"}, "notes_on_the_results": {"notes": ["The structure was relaxed as a metal's, since r²SCAN leaves it no gap.", "In so narrow a gap the coupling may have inverted the bands, which this calculation doesn't check."]}, "run_times": {"this_property": ["HSE06 single point with band energies, 4 runs (12 atoms): from 41 s (48 k-points, bands at 4 k-points) to 3.0 min (100 k-points, bands at 5 k-points) on 16 vCPUs, summing to 7.1 min.", "HSE06 single point, 2 runs (12 atoms): 31 s (48 k-points) and 91 s (100 k-points) on 16 vCPUs (AMD EPYC).", "HSE06+SOC single point with band energies, 3 runs (12 atoms, 48 k-points): from 1.8 min (bands at 1 k-point) to 6.6 min (bands at 5 k-points) on 32 vCPUs, summing to 13 min.", "Together these used 9.4 vCPU-hours."]}}